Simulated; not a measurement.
{"material": "P4/mmm K₂PdCl₄(001) on Pca2₁ ZrO₂(100)", "family": "junctions of semiconductors and insulators", "design": {"substrate": "ZrO2 Pca2_1", "film": "K2PdCl4", "fit": 1}, "method": "One abrupt interface between two stoichiometric slabs in vacuum, at 0 K, with the film strained to the substrate. Indices are on the axes of each space group's standard setting. Each crystal was relaxed beforehand in r²SCAN+rVV10 in VASP. The learned potential PET-MAD ranked its faces and endings, and with D3 chose the arrangement, and but for magnetic metals and some other magnets set the film's thinning and inner displacements and each slab's far face, which DFT holds as they are. r²SCAN+rVV10 in our DFT code (PAW, 480 eV, dipole correction) relaxed up to 6 Å on each side of the interface, and the same atoms of each slab alone, for up to three pairs of endings. The values are those of the pair with the highest work of separation less the cost of its two cuts, which is the potential's less what the bare slabs gain in DFT. Band edges are those of the unstrained bulk crystals in HSE06, plus any spin–orbit shift from r²SCAN in VASP, lined up by the atoms' potentials in each slab's middle, and followed to the interface along any field there.", "check_against_measurements": {"summary": "The valence offsets were compared with published measurements on 103 pairs, whatever face was measured, and the conduction offsets on 40, many of them derived from measured gaps. They were 0.91 and 0.93 eV off (root mean square). Half of the valence offsets were within 0.38 eV, but 19 missed by over 1 eV, and the worst by 3.9 eV. Sorted afterwards, those with a face that is said to be made neutral by a partly filled plane, or with a warning of a field, did no better than predicting no change, and those with a gap of over 6 eV were about 1.2 eV off. The work and the dipole are unchecked. About a fifth of the library was added after this comparison: most of its magnets, ordered alloys and semimetals, every crystal of over 24 atoms, and those with Pr, Nd or a noble gas.", "properties": {"valence offset": {"bar": "missed, with a mean error in a change of 0.92 eV, against a bar of 0.35 and 1.76 for predicting no change", "least_change_taken_as_resolved": "0.95 eV"}, "conduction offset": {"bar": "missed, with a mean error in a change of 0.70 eV, against a bar of 0.35 and 1.42 for predicting no change", "least_change_taken_as_resolved": "0.95 eV"}}}, "warnings": ["Nothing tests how far the two crystals would react in time, or whether this interface could be grown. Other faces, endings or oxygen contents can give very different values."], "caution": "Some of these results are doubtful; see the notes after them.", "substrate": {"formula": "ZrO2", "space_group": "Pca2_1", "lattice_lengths_A": [5.272, 5.064, 5.085], "face": "(100)", "cells_in_the_ending": 1, "outer_planes_before_relaxing": "O, O at 0.5 Å, Zr at 1.1 Å, Zr at 1.4 Å (the cut goes through a plane of O₂, and leaves it partly filled, with O)", "on_the_relaxed_bare_face": "each element's outermost atom lies at a depth of 0.0 Å for O and 0.9 Å for Zr", "hse06_gap_eV": 5.5, "r2scan_rvv10_gap_without_spin_orbit_coupling_eV": 4.39, "spin_orbit_coupling_included": true, "bare_ionisation_energy_eV": 8.52, "bare_electron_affinity_eV": 3.02}, "film": {"formula": "K2PdCl4", "space_group": "P4/mmm", "lattice_lengths_A": [7.004, 7.004, 4.011], "face": "(001)", "cells_in_the_ending": 1, "outer_planes_before_relaxing": "K, PdCl₄ at 2.0 Å (the cut goes through a plane of K₂, and leaves it partly filled, with K)", "on_the_relaxed_bare_face": "each element's outermost atom lies at a depth of 0.0 Å for K, 1.6 Å for Cl and 1.7 Å for Pd", "note": "The lattice lengths are the unstrained crystal's, and the bare levels the strained film's.", "hse06_gap_eV": 3.05, "r2scan_rvv10_gap_without_spin_orbit_coupling_eV": 1.65, "spin_orbit_coupling_included": true, "bare_ionisation_energy_eV": 5.16, "bare_electron_affinity_eV": 2.12}, "fit": "1 cell of K₂PdCl₄(001) on 2 of ZrO₂(100), with [100] along [011], in 51.5 Å² and 119 atoms; the film is strained by +2.7% and +2.2% in the plane and −1.6% along its normal", "values": {"valence_offset_eV": 2.59, "conduction_offset_eV": 0.14, "work_of_separation_J_per_m2": 0.21, "shortest_distance_across_A": 2.7, "interface_dipole_eV": -0.76, "alignment": "between types I and II, as the two conduction edges are nearly level"}, "standard_errors": {}, "definitions": {"valence_offset_eV": "The film's valence edge less the substrate's.", "conduction_offset_eV": "The film's conduction edge less the substrate's.", "work_of_separation_J_per_m2": "The energy to part the interface into two relaxed slabs, with the film still strained.", "shortest_distance_across_A": "The shortest distance between an atom of the substrate and one of the film.", "interface_dipole_eV": "How far joining raises the film's levels against the substrate's, from where a common vacuum level puts them."}, "search": ["the learned potential PET-MAD, with D3's dispersion, relaxed 32 placings, and has a work of separation of 0.31 J/m² for this one", "ZrO₂ ends, before relaxing and in one cell of its face, in O, O at 0.5 Å, Zr at 1.1 Å, Zr at 1.4 Å (the cut goes through a plane of O₂, and leaves it partly filled, with O)", "K₂PdCl₄ ends, before relaxing and in one cell of its face, in K, PdCl₄ at 2.0 Å (the cut goes through a plane of K₂, and leaves it partly filled, with K)"], "other_endings": [], "bonding": "shortest distance across 2.70 Å (K–O, the film's atom first); contacts within 1.17 times their covalent radii and 0.7 Å of both atoms' shortest: K–O 3.9 per nm² at 2.70–2.71 Å", "structure": {"cell_A": [[5.064, 5.085, 0.0], [-5.064, 5.085, 0.0], [0.0, 0.0, 53.76]], "symbols": "O O Zr Zr O O O O Zr Zr O O O O Zr Zr O O O O Zr Zr O O O O Zr Zr O O O O Zr Zr O O O O Zr Zr O O O O Zr Zr O O O O Zr Zr O O O O Zr Zr O O O O Zr Zr O O O O Zr Zr O O O O Zr Zr O O O O Zr Zr O O K Pd Cl Cl Cl Cl K K Pd Cl Cl Cl Cl K K Pd Cl Cl Cl Cl K K Pd Cl Cl Cl Cl K K Pd Cl Cl Cl Cl K", "substrate_atoms": 84, "positions_from_the_learned_potential_A": [[0.03, 8.92, 7.41], [-2.56, 6.23, 7.59], [1.22, 2.55, 8.36], [-1.23, 5.04, 8.51], [2.74, 3.48, 9.21], [0.1, 1.27, 9.47], [0.11, 3.8, 10.0], [-2.3, 5.95, 10.33], [-1.21, 7.63, 10.95], [-3.87, 5.06, 11.24], [2.21, 3.31, 11.84], [-0.18, 6.35, 12.25], [-0.18, 8.89, 12.58], [-2.89, 5.79, 13.05], [1.18, 2.55, 13.58], [-1.18, 5.09, 13.91], [2.89, 3.25, 14.44], [0.19, 1.27, 14.97], [0.19, 3.81, 15.16], [-2.17, 5.79, 15.68], [-1.18, 7.64, 16.22], [-3.88, 5.09, 16.54], [2.17, 3.25, 17.08], [-0.19, 6.36, 17.61], [-0.19, 8.9, 17.79], [-2.89, 5.79, 18.32], [1.18, 2.55, 18.85], [-1.18, 5.09, 19.18], [2.89, 3.25, 19.72], [0.18, 1.26, 20.2], [0.18, 3.8, 20.52], [-2.21, 5.86, 20.94], [-1.2, 7.61, 21.51], [-3.86, 5.1, 21.8], [2.31, 3.42, 22.46], [-0.11, 6.37, 22.77], [-0.09, 8.91, 23.31], [-2.74, 6.03, 23.58], [1.19, 2.48, 24.24], [-1.17, 5.17, 24.41], [2.49, 3.68, 25.19], [-0.11, 1.3, 25.36], [0.03, 3.84, 7.41], [2.51, 6.23, 7.59], [1.22, 7.64, 8.36], [3.83, 5.04, 8.51], [-2.32, 3.48, 9.21], [0.1, 6.35, 9.47], [0.11, 8.89, 10.0], [2.77, 5.95, 10.33], [-1.21, 2.54, 10.95], [1.19, 5.06, 11.24], [-2.86, 3.31, 11.84], [-0.18, 1.26, 12.25], [-0.18, 3.8, 12.58], [2.17, 5.79, 13.05], [1.18, 7.64, 13.58], [3.88, 5.09, 13.91], [-2.17, 3.25, 14.44], [0.19, 6.36, 14.97], [0.19, 8.9, 15.16], [2.89, 5.79, 15.68], [-1.18, 2.55, 16.22], [1.18, 5.09, 16.54], [-2.89, 3.25, 17.08], [-0.19, 1.27, 17.61], [-0.19, 3.81, 17.79], [2.17, 5.79, 18.32], [1.18, 7.64, 18.85], [3.88, 5.09, 19.18], [-2.17, 3.25, 19.72], [0.18, 6.35, 20.2], [0.18, 8.89, 20.52], [2.85, 5.85, 20.94], [-1.2, 2.52, 21.51], [1.2, 5.09, 21.81], [-2.78, 3.41, 22.43], [-0.1, 1.28, 22.76], [-0.1, 3.84, 23.31], [2.33, 6.04, 23.55], [1.27, 7.62, 24.23], [3.8, 5.05, 24.41], [-2.43, 3.69, 25.19], [0.02, 6.45, 25.36], [-1.33, 7.65, 46.35], [1.2, 5.11, 44.65], [3.52, 5.1, 44.7], [-1.12, 5.11, 44.7], [1.21, 2.79, 44.69], [1.2, 7.43, 44.7], [-1.33, 7.65, 42.65], [-1.33, 2.56, 42.8], [1.2, 5.11, 40.73], [3.52, 5.13, 40.74], [-1.12, 5.08, 40.74], [1.23, 2.79, 40.73], [1.17, 7.43, 40.73], [-1.33, 7.65, 38.76], [-1.33, 2.56, 38.76], [1.2, 5.11, 36.78], [3.52, 5.13, 36.79], [-1.12, 5.08, 36.79], [1.23, 2.79, 36.79], [1.17, 7.43, 36.79], [-1.33, 7.65, 34.81], [-1.33, 2.56, 34.81], [1.2, 5.11, 32.84], [3.52, 5.13, 32.84], [-1.12, 5.08, 32.84], [1.23, 2.79, 32.84], [1.17, 7.43, 32.84], [-1.36, 7.64, 30.73], [-1.34, 2.56, 30.89], [1.18, 5.1, 28.92], [3.5, 5.07, 28.88], [-1.14, 5.11, 28.88], [1.18, 2.78, 28.9], [1.18, 7.41, 28.94], [-1.37, 2.55, 27.35]], "relaxed_positions_A": [[0.03, 8.92, 7.41], [-2.56, 6.23, 7.59], [1.22, 2.55, 8.36], [-1.23, 5.04, 8.51], [2.74, 3.48, 9.21], [0.1, 1.27, 9.47], [0.11, 3.8, 10.0], [-2.3, 5.95, 10.33], [-1.21, 7.63, 10.95], [-3.87, 5.06, 11.24], [2.21, 3.31, 11.84], [-0.18, 6.35, 12.25], [-0.18, 8.89, 12.58], [-2.89, 5.79, 13.05], [1.18, 2.55, 13.58], [-1.18, 5.09, 13.91], [2.89, 3.25, 14.44], [0.19, 1.27, 14.97], [0.19, 3.81, 15.16], [-2.17, 5.79, 15.68], [-1.18, 7.64, 16.22], [-3.88, 5.09, 16.54], [2.17, 3.25, 17.08], [-0.19, 6.36, 17.61], [-0.19, 8.9, 17.79], [-2.89, 5.79, 18.32], [1.18, 2.55, 18.85], [-1.18, 5.09, 19.18], [2.89, 3.25, 19.72], [0.19, 1.26, 20.19], [0.18, 3.81, 20.51], [-2.2, 5.85, 20.93], [-1.19, 7.61, 21.52], [-3.85, 5.09, 21.81], [2.29, 3.4, 22.43], [-0.11, 6.36, 22.76], [-0.09, 8.92, 23.31], [-2.75, 6.01, 23.58], [1.2, 2.47, 24.25], [-1.17, 5.16, 24.43], [2.51, 3.66, 25.16], [-0.11, 1.31, 25.35], [0.03, 3.84, 7.41], [2.51, 6.23, 7.59], [1.22, 7.64, 8.36], [3.83, 5.04, 8.51], [-2.32, 3.48, 9.21], [0.1, 6.35, 9.47], [0.11, 8.89, 10.0], [2.77, 5.95, 10.33], [-1.21, 2.54, 10.95], [1.19, 5.06, 11.24], [-2.86, 3.31, 11.84], [-0.18, 1.26, 12.25], [-0.18, 3.8, 12.58], [2.17, 5.79, 13.05], [1.18, 7.64, 13.58], [3.88, 5.09, 13.91], [-2.17, 3.25, 14.44], [0.19, 6.36, 14.97], [0.19, 8.9, 15.16], [2.89, 5.79, 15.68], [-1.18, 2.55, 16.22], [1.18, 5.09, 16.54], [-2.89, 3.25, 17.08], [-0.19, 1.27, 17.61], [-0.19, 3.81, 17.79], [2.17, 5.79, 18.32], [1.18, 7.64, 18.85], [3.88, 5.09, 19.18], [-2.17, 3.25, 19.72], [0.19, 6.35, 20.19], [0.18, 8.9, 20.51], [2.86, 5.85, 20.93], [-1.19, 2.52, 21.52], [1.21, 5.09, 21.82], [-2.78, 3.39, 22.41], [-0.1, 1.28, 22.75], [-0.1, 3.84, 23.31], [2.33, 6.02, 23.55], [1.27, 7.61, 24.24], [3.8, 5.05, 24.43], [-2.42, 3.66, 25.16], [0.03, 6.44, 25.34], [-1.36, 7.64, 46.29], [1.17, 5.1, 44.58], [3.5, 5.09, 44.63], [-1.15, 5.1, 44.63], [1.18, 2.78, 44.62], [1.17, 7.42, 44.64], [-1.36, 7.64, 42.58], [-1.36, 2.55, 42.73], [1.17, 5.1, 40.67], [3.49, 5.12, 40.67], [-1.15, 5.07, 40.67], [1.2, 2.78, 40.67], [1.14, 7.42, 40.67], [-1.36, 7.64, 38.7], [-1.36, 2.56, 38.7], [1.17, 5.1, 36.72], [3.49, 5.12, 36.72], [-1.15, 5.07, 36.72], [1.2, 2.78, 36.72], [1.14, 7.42, 36.72], [-1.36, 7.64, 34.75], [-1.36, 2.56, 34.75], [1.17, 5.1, 32.77], [3.49, 5.12, 32.78], [-1.15, 5.07, 32.78], [1.2, 2.78, 32.77], [1.14, 7.42, 32.77], [-1.37, 7.63, 30.72], [-1.36, 2.55, 30.88], [1.17, 5.1, 28.83], [3.48, 5.05, 28.8], [-1.15, 5.14, 28.77], [1.19, 2.78, 28.82], [1.15, 7.42, 28.87], [-1.38, 2.54, 27.4]], "largest_force_eV_per_A": 0.03}, "notes_on_the_results": {"warnings": ["ZrO₂'s bare levels, and so the dipole, are those of its partly filled plane, and may be far from a real surface's. So may the line-up, where the crystals hardly bond.", "K₂PdCl₄'s bare levels, and so the dipole, are those of its partly filled plane, and may be far from a real surface's. So may the line-up, where the crystals hardly bond."]}, "run_times": ["structure search with the learned potential PET-MAD and D3 (119 atoms): 278 s on 16 vCPUs (AMD EPYC).", "r²SCAN+rVV10 potentials and edges of a bulk crystal in our DFT code, 2 runs (7 to 12 atoms): 6 to 8 s each on 16 vCPUs (Intel Xeon).", "HSE06 band edges of a bulk crystal in our DFT code, 2 runs (7 to 12 atoms): 6 to 8 s each on 16 vCPUs (AMD EPYC).", "r²SCAN+rVV10 relaxation of a slab in our DFT code, 3 runs (35 to 119 atoms): 30 to 217 s each on 16 vCPUs (Intel Xeon).", "r²SCAN+rVV10 single point of a slab in our DFT code, 3 runs (35 to 119 atoms): 39 to 154 s each on 16 vCPUs (Intel Xeon)."]}